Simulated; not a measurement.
{"material": "P-4m2 AlGaAs₂(100) [zincblende (110)] on Pnma Sr₃SiO(100)", "family": "junctions of semiconductors and insulators", "design": {"substrate": "Sr3SiO", "film": "AlGaAs2", "fit": 1}, "method": "One abrupt interface between two stoichiometric slabs in vacuum, at 0 K, with the film strained to the substrate. Indices are on the axes of each space group's standard setting. Each crystal was relaxed beforehand in r²SCAN+rVV10 in VASP. The learned potential PET-MAD ranked its faces and endings, and with D3 chose the arrangement, and but for magnetic metals and some other magnets set the film's thinning and inner displacements and each slab's far face, which DFT holds as they are. r²SCAN+rVV10 in our DFT code (PAW, 480 eV, dipole correction) relaxed up to 6 Å on each side of the interface, and the same atoms of each slab alone, for up to three pairs of endings. The values are those of the pair with the highest work of separation less the cost of its two cuts, which is the potential's less what the bare slabs gain in DFT. Band edges are those of the unstrained bulk crystals in HSE06, plus any spin–orbit shift from r²SCAN in VASP, lined up by the atoms' potentials in each slab's middle, and followed to the interface along any field there.", "check_against_measurements": {"summary": "The valence offsets were compared with published measurements on 103 pairs, whatever face was measured, and the conduction offsets on 40, many of them derived from measured gaps. They were 0.91 and 0.93 eV off (root mean square). Half of the valence offsets were within 0.38 eV, but 19 missed by over 1 eV, and the worst by 3.9 eV. Sorted afterwards, those with a face that is said to be made neutral by a partly filled plane, or with a warning of a field, did no better than predicting no change, and those with a gap of over 6 eV were about 1.2 eV off. The work and the dipole are unchecked. About a fifth of the library was added after this comparison: most of its magnets, ordered alloys and semimetals, every crystal of over 24 atoms, and those with Pr, Nd or a noble gas.", "properties": {"valence offset": {"bar": "missed, with a mean error in a change of 0.92 eV, against a bar of 0.35 and 1.76 for predicting no change", "least_change_taken_as_resolved": "0.95 eV"}, "conduction offset": {"bar": "missed, with a mean error in a change of 0.70 eV, against a bar of 0.35 and 1.42 for predicting no change", "least_change_taken_as_resolved": "0.95 eV"}}}, "warnings": ["Under this face, AlGaAs₂'s ordered cell has planes with unlike shares of Ga and Al, where a random alloy's are alike. So its bare levels and the values belong to this ordering and ending, and needn't be the alloy's.", "AlGaAs₂ is a small ordered cell, which stands for a crystal whose mixed atoms are usually disordered. Its gap and band edges may differ from a random one's by a few tenths of an eV.", "Nothing tests how far the two crystals would react in time, or whether this interface could be grown. Other faces, endings or oxygen contents can give very different values."], "caution": "Some of these results are doubtful; see the notes after them.", "substrate": {"formula": "Sr3SiO", "space_group": "Pnma", "lattice_lengths_A": [7.107, 10.057, 7.12], "face": "(100)", "cells_in_the_ending": 1, "outer_planes_before_relaxing": "Sr₂, Sr₂Si₂O₂ at 1.6 Å", "on_the_relaxed_bare_face": "each element's outermost atom lies at a depth of 0.0 Å for Sr, 1.3 Å for O and 1.5 Å for Si", "hse06_gap_eV": 0.68, "r2scan_rvv10_gap_without_spin_orbit_coupling_eV": 0.47, "spin_orbit_coupling_included": true, "bare_ionisation_energy_eV": 2.04, "bare_electron_affinity_eV": 1.36}, "film": {"formula": "AlGaAs2", "space_group": "P-4m2", "lattice_lengths_A": [3.996, 3.996, 5.672], "face": "(100)", "cells_in_the_ending": 1, "outer_planes_before_relaxing": "AlAs, GaAs at 2.0 Å", "on_the_relaxed_bare_face": "each element's outermost atom lies at a depth of 0.0 Å for As, 0.6 Å for Al and 2.1 Å for Ga", "note": "The lattice lengths are the unstrained crystal's, and the bare levels the strained film's.", "hse06_gap_eV": 1.75, "r2scan_rvv10_gap_without_spin_orbit_coupling_eV": 1.46, "spin_orbit_coupling_included": true, "bare_ionisation_energy_eV": 5.5, "bare_electron_affinity_eV": 3.75}, "fit": "3 cells of AlGaAs₂(100) on 1 of Sr₃SiO(100), with [011] along [001], in 71.6 Å² and 142 atoms; the film is strained by +2.8% and +2.5% in the plane and −1.3% along its normal", "values": {"valence_offset_eV": -1.32, "conduction_offset_eV": -0.25, "work_of_separation_J_per_m2": 0.87, "shortest_distance_across_A": 2.51, "interface_dipole_eV": 2.14, "alignment": "staggered (type II), with the lower conduction edge in AlGaAs₂ and the higher valence edge in Sr₃SiO"}, "standard_errors": {"valence_offset_eV": 0.2, "conduction_offset_eV": 0.2, "interface_dipole_eV": 0.2}, "definitions": {"valence_offset_eV": "The film's valence edge less the substrate's.", "conduction_offset_eV": "The film's conduction edge less the substrate's.", "work_of_separation_J_per_m2": "The energy to part the interface into two relaxed slabs, with the film still strained.", "shortest_distance_across_A": "The shortest distance between an atom of the substrate and one of the film.", "interface_dipole_eV": "How far joining raises the film's levels against the substrate's, from where a common vacuum level puts them.", "standard_errors": "Rough allowances for tied endings, a field in a slab, charge in r²SCAN's bands or a semimetal's gap on the k-mesh. They aren't statistical, and leave out the method's own error."}, "search": ["the learned potential PET-MAD, with D3's dispersion, relaxed 32 placings of 2 pairs of endings, and has a work of separation of 0.97 J/m² for this one", "Sr₃SiO ends, before relaxing and in one cell of its face, in Sr₂, Sr₂Si₂O₂ at 1.6 Å", "AlGaAs₂ ends, before relaxing and in one cell of its face, in AlAs, GaAs at 2.0 Å", "AlGaAs₂'s indices are on its ordered cell's axes, and its (100) is the (110) face of its parent zincblende"], "other_endings": ["in the same DFT with AlGaAs₂ ending in GaAs, AlAs at 2.0 Å, which ranks 0.06 J/m² behind: valence offset −1.28 eV, conduction offset −0.22 eV, dipole +2.30 eV and work of separation 0.81 J/m², with a bare ionisation energy of 5.62 eV for AlGaAs₂ and Ga–Si nearest across (its joined cell's furthest atom, of Ga, moved 1.02 Å)"], "bonding": "shortest distance across 2.51 Å (Al–Si, the film's atom first); contacts within 1.17 times their covalent radii and 0.7 Å of both atoms' shortest: Al–Si 1.4 per nm² at 2.51 Å, As–Sr 9.8 per nm² at 2.96–3.64 Å, Al–Sr 1.4 per nm² at 3.40 Å", "structure": {"cell_A": [[7.12, 0.0, 0.0], [0.0, 10.057, 0.0], [0.0, 0.0, 61.44]], "symbols": "Sr Sr Si Sr O O Sr Si Sr Sr Sr Sr Si Sr O O Sr Si Sr Sr Sr Sr Si Sr O O Sr Si Sr Sr Sr Sr Si Sr O O Sr Si Sr Sr Sr Sr Si Sr O O Sr Si Sr Sr Sr Sr Si Sr O O Sr Si Sr Sr Sr Sr Si Sr O O Sr Si Sr Sr Ga As Al As Ga As Al As Ga As Al As Ga As Al As Ga As Al As Ga As Al As Ga As Al As Ga As Al As Ga As Al As Ga As Al As Ga As Al As Ga As Al As Ga As Al As Ga As Al As Ga As Al As Ga As Al As Ga As Al As Ga As Al As", "substrate_atoms": 70, "positions_from_the_learned_potential_A": [[1.29, 0.06, 6.8], [1.29, 4.97, 6.8], [0.22, 7.54, 8.23], [3.93, 2.52, 7.87], [3.38, 0.05, 8.09], [3.38, 4.97, 8.09], [3.5, 7.54, 8.11], [0.12, 2.51, 8.34], [5.57, 9.89, 9.53], [5.58, 5.19, 9.53], [2.04, 0.25, 10.15], [2.04, 4.78, 10.15], [3.63, 7.54, 11.5], [6.74, 2.51, 11.63], [7.11, 0.01, 11.64], [7.11, 5.01, 11.64], [0.33, 7.54, 11.61], [3.57, 2.52, 11.8], [5.16, 9.77, 13.22], [5.16, 5.32, 13.22], [1.6, 0.29, 13.57], [1.6, 4.74, 13.57], [7.1, 7.54, 15.06], [3.96, 2.51, 15.13], [3.56, 0.0, 15.17], [3.56, 5.03, 15.17], [3.16, 7.54, 15.22], [0.02, 2.51, 15.29], [5.52, 9.77, 16.77], [5.52, 5.32, 16.77], [1.96, 0.29, 17.13], [1.96, 4.74, 17.13], [3.58, 7.54, 18.61], [6.72, 2.51, 18.68], [0.0, 0.0, 18.73], [0.0, 5.03, 18.73], [0.4, 7.54, 18.77], [3.54, 2.51, 18.84], [5.16, 9.77, 20.33], [5.16, 5.32, 20.33], [1.6, 0.29, 20.68], [1.6, 4.74, 20.68], [7.1, 7.54, 22.16], [3.96, 2.51, 22.24], [3.56, 0.0, 22.28], [3.56, 5.03, 22.28], [3.16, 7.54, 22.33], [0.02, 2.51, 22.4], [5.52, 9.77, 23.88], [5.52, 5.32, 23.88], [1.96, 0.29, 24.23], [1.96, 4.74, 24.23], [3.56, 7.56, 25.55], [6.74, 2.53, 25.75], [7.11, 0.04, 25.78], [7.11, 4.99, 25.82], [0.41, 7.51, 25.87], [3.55, 2.53, 25.89], [5.1, 9.73, 27.45], [5.02, 5.34, 27.31], [1.53, 0.26, 27.82], [1.61, 4.79, 28.1], [6.99, 7.53, 28.97], [3.68, 2.19, 29.83], [3.46, 9.99, 29.13], [3.69, 5.13, 29.32], [3.16, 7.67, 29.69], [0.28, 2.44, 29.85], [0.02, 9.58, 31.29], [5.64, 5.22, 30.7], [1.27, 9.7, 53.97], [6.26, 8.69, 54.64], [5.18, 9.45, 52.56], [2.84, 8.59, 52.47], [1.61, 9.47, 50.49], [6.36, 8.62, 50.52], [5.17, 9.46, 48.54], [2.83, 8.6, 48.54], [1.62, 9.47, 46.57], [6.38, 8.63, 46.57], [5.17, 9.46, 44.59], [2.83, 8.6, 44.59], [1.62, 9.47, 42.62], [6.38, 8.63, 42.62], [5.17, 9.46, 40.65], [2.83, 8.6, 40.65], [1.62, 9.47, 38.68], [6.38, 8.63, 38.68], [5.18, 9.48, 36.74], [2.83, 8.62, 36.69], [1.59, 9.58, 34.78], [6.41, 8.59, 34.72], [4.66, 9.84, 33.58], [2.75, 8.63, 32.7], [3.64, 2.99, 53.97], [1.51, 1.99, 54.64], [0.44, 2.75, 52.56], [5.21, 1.89, 52.47], [3.98, 2.76, 50.49], [1.62, 1.92, 50.52], [0.43, 2.76, 48.54], [5.2, 1.89, 48.54], [4.0, 2.76, 46.57], [1.64, 1.92, 46.57], [0.43, 2.76, 44.59], [5.2, 1.89, 44.59], [4.0, 2.76, 42.62], [1.64, 1.92, 42.62], [0.43, 2.76, 40.65], [5.2, 1.89, 40.65], [4.0, 2.76, 38.68], [1.64, 1.92, 38.68], [0.44, 2.75, 36.66], [5.2, 1.91, 36.7], [3.94, 2.65, 34.72], [1.55, 1.97, 34.53], [0.4, 2.82, 32.35], [5.11, 1.97, 32.66], [6.02, 6.34, 53.97], [3.89, 5.34, 54.64], [2.81, 6.1, 52.56], [0.47, 5.24, 52.47], [6.35, 6.11, 50.49], [3.99, 5.27, 50.52], [2.8, 6.11, 48.54], [0.46, 5.25, 48.54], [6.37, 6.12, 46.57], [4.01, 5.27, 46.57], [2.8, 6.11, 44.59], [0.46, 5.25, 44.59], [6.37, 6.12, 42.62], [4.01, 5.27, 42.62], [2.8, 6.11, 40.65], [0.46, 5.25, 40.65], [6.37, 6.12, 38.68], [4.01, 5.27, 38.68], [2.84, 6.11, 36.73], [0.5, 5.25, 36.75], [6.47, 6.06, 34.78], [4.15, 5.18, 34.79], [2.59, 6.33, 33.44], [0.57, 5.31, 32.8]], "relaxed_positions_A": [[1.29, 0.06, 6.8], [1.29, 4.97, 6.8], [0.22, 7.54, 8.23], [3.93, 2.52, 7.87], [3.38, 0.05, 8.09], [3.38, 4.97, 8.09], [3.5, 7.54, 8.11], [0.12, 2.51, 8.34], [5.57, 9.89, 9.53], [5.58, 5.19, 9.53], [2.04, 0.25, 10.15], [2.04, 4.78, 10.15], [3.63, 7.54, 11.5], [6.74, 2.51, 11.63], [7.11, 0.01, 11.64], [7.11, 5.01, 11.64], [0.33, 7.54, 11.61], [3.57, 2.52, 11.8], [5.16, 9.77, 13.22], [5.16, 5.32, 13.22], [1.6, 0.29, 13.57], [1.6, 4.74, 13.57], [7.1, 7.54, 15.06], [3.96, 2.51, 15.13], [3.56, 0.0, 15.17], [3.56, 5.03, 15.17], [3.16, 7.54, 15.22], [0.02, 2.51, 15.29], [5.52, 9.77, 16.77], [5.52, 5.32, 16.77], [1.96, 0.29, 17.13], [1.96, 4.74, 17.13], [3.58, 7.54, 18.61], [6.72, 2.51, 18.68], [0.0, 0.0, 18.73], [0.0, 5.03, 18.73], [0.4, 7.54, 18.77], [3.54, 2.51, 18.84], [5.16, 9.77, 20.33], [5.16, 5.32, 20.33], [1.6, 0.29, 20.68], [1.6, 4.74, 20.68], [7.1, 7.54, 22.16], [3.96, 2.51, 22.24], [3.56, 0.0, 22.28], [3.56, 5.03, 22.28], [3.16, 7.54, 22.33], [0.02, 2.51, 22.4], [5.52, 9.77, 23.88], [5.52, 5.32, 23.88], [1.96, 0.29, 24.23], [1.96, 4.74, 24.23], [3.56, 7.56, 25.62], [6.76, 2.53, 25.73], [7.11, 0.03, 25.79], [7.11, 4.99, 25.83], [0.36, 7.51, 25.85], [3.55, 2.52, 25.97], [5.1, 9.77, 27.45], [5.02, 5.3, 27.33], [1.53, 0.22, 27.79], [1.6, 4.81, 28.09], [6.91, 7.51, 29.01], [3.66, 2.21, 29.76], [3.44, 10.0, 29.11], [3.68, 5.12, 29.35], [3.2, 7.68, 29.6], [0.22, 2.41, 29.86], [-0.02, 9.53, 31.33], [5.57, 5.2, 30.8], [1.31, 9.69, 53.93], [6.3, 8.68, 54.61], [5.22, 9.45, 52.52], [2.88, 8.59, 52.43], [1.64, 9.46, 50.45], [6.4, 8.62, 50.49], [5.21, 9.45, 48.5], [2.87, 8.59, 48.5], [1.66, 9.46, 46.53], [6.42, 8.62, 46.53], [5.21, 9.45, 44.56], [2.87, 8.59, 44.56], [1.66, 9.46, 42.59], [6.42, 8.62, 42.58], [5.21, 9.45, 40.61], [2.87, 8.59, 40.61], [1.66, 9.46, 38.64], [6.42, 8.62, 38.64], [5.22, 9.48, 36.67], [2.86, 8.61, 36.65], [1.62, 9.54, 34.72], [6.41, 8.6, 34.66], [4.63, 9.97, 33.62], [2.8, 8.67, 32.65], [3.68, 2.98, 53.93], [1.55, 1.98, 54.61], [0.47, 2.74, 52.52], [5.25, 1.88, 52.43], [4.02, 2.75, 50.45], [1.65, 1.91, 50.49], [0.46, 2.75, 48.5], [5.24, 1.89, 48.5], [4.03, 2.76, 46.53], [1.68, 1.91, 46.53], [0.46, 2.75, 44.56], [5.24, 1.89, 44.56], [4.03, 2.76, 42.59], [1.68, 1.91, 42.58], [0.46, 2.75, 40.61], [5.24, 1.89, 40.61], [4.03, 2.76, 38.64], [1.68, 1.91, 38.64], [0.47, 2.75, 36.61], [5.23, 1.92, 36.68], [3.98, 2.58, 34.65], [1.58, 1.95, 34.51], [0.48, 2.83, 32.32], [5.2, 2.02, 32.54], [6.06, 6.34, 53.93], [3.93, 5.33, 54.61], [2.85, 6.09, 52.52], [0.51, 5.23, 52.43], [6.39, 6.11, 50.45], [4.03, 5.26, 50.49], [2.84, 6.1, 48.5], [0.5, 5.24, 48.5], [6.41, 6.11, 46.53], [4.05, 5.26, 46.53], [2.84, 6.1, 44.56], [0.5, 5.24, 44.56], [6.41, 6.11, 42.59], [4.05, 5.26, 42.58], [2.84, 6.1, 40.61], [0.5, 5.24, 40.61], [6.41, 6.11, 38.64], [4.05, 5.26, 38.64], [2.87, 6.1, 36.67], [0.53, 5.25, 36.71], [6.49, 6.08, 34.72], [4.19, 5.16, 34.73], [2.64, 6.38, 33.38], [0.64, 5.31, 32.79]], "largest_force_eV_per_A": 0.037}, "notes_on_the_results": {"warnings": ["In r²SCAN's narrower gaps the two crystals' bands overlap, so charge that passes between them may make the offsets too small.", "The joined cell has rearranged, moving an atom of Sr in Sr₃SiO by 1.6 Å, and another search could end elsewhere.", "The crystals have begun to react or mix, and the values include that. These atoms have lost at least half of their shortest bonds to their own crystal, and are bonded to the other: 1 Sr of Sr₃SiO (from O to As)."]}, "run_times": ["structure search with the learned potential PET-MAD and D3 (142 atoms): 199 s on 16 vCPUs (Intel Xeon).", "r²SCAN+rVV10 potentials and edges of a bulk crystal in our DFT code, 2 runs (4 to 20 atoms): 7 to 8 s each on 16 vCPUs (AMD EPYC, Intel Xeon).", "HSE06 band edges of a bulk crystal in our DFT code (20 atoms): 11 s on 60 vCPUs (AMD EPYC).", "HSE06 band edges of a bulk crystal in our DFT code (4 atoms): 9 s on 16 vCPUs (AMD EPYC).", "r²SCAN+rVV10 relaxation of a slab in our DFT code, 5 runs (70 to 142 atoms): 62 to 1,174 s each on 16 vCPUs (Intel Xeon).", "r²SCAN+rVV10 single point of a slab in our DFT code, 5 runs (70 to 142 atoms): 45 to 549 s each on 16 vCPUs (Intel Xeon)."]}